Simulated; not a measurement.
{"material": "P-3m1 CaO₂H₂(0001) on I4/mmm Ca₂ZnN₂(001)", "family": "junctions of semiconductors and insulators", "design": {"substrate": "Ca2ZnN2", "film": "CaO2H2", "fit": 1}, "method": "One abrupt interface between two stoichiometric slabs in vacuum, at 0 K, with the film strained to the substrate. Indices are on the axes of each space group's standard setting. Each crystal was relaxed beforehand in r²SCAN+rVV10 in VASP. The learned potential PET-MAD ranked its faces and endings, and with D3 chose the arrangement, and but for magnetic metals and some other magnets set the film's thinning and inner displacements and each slab's far face, which DFT holds as they are. r²SCAN+rVV10 in our DFT code (PAW, 480 eV, dipole correction) relaxed up to 6 Å on each side of the interface, and the same atoms of each slab alone, for up to three pairs of endings. The values are those of the pair with the highest work of separation less the cost of its two cuts, which is the potential's less what the bare slabs gain in DFT. Band edges are those of the unstrained bulk crystals in HSE06, plus any spin–orbit shift from r²SCAN in VASP, lined up by the atoms' potentials in each slab's middle, and followed to the interface along any field there.", "check_against_measurements": {"summary": "The valence offsets were compared with published measurements on 103 pairs, whatever face was measured, and the conduction offsets on 40, many of them derived from measured gaps. They were 0.91 and 0.93 eV off (root mean square). Half of the valence offsets were within 0.38 eV, but 19 missed by over 1 eV, and the worst by 3.9 eV. Sorted afterwards, those with a face that is said to be made neutral by a partly filled plane, or with a warning of a field, did no better than predicting no change, and those with a gap of over 6 eV were about 1.2 eV off. The work and the dipole are unchecked. About a fifth of the library was added after this comparison: most of its magnets, ordered alloys and semimetals, every crystal of over 24 atoms, and those with Pr, Nd or a noble gas.", "properties": {"valence offset": {"bar": "missed, with a mean error in a change of 0.92 eV, against a bar of 0.35 and 1.76 for predicting no change", "least_change_taken_as_resolved": "0.95 eV"}, "conduction offset": {"bar": "missed, with a mean error in a change of 0.70 eV, against a bar of 0.35 and 1.42 for predicting no change", "least_change_taken_as_resolved": "0.95 eV"}}}, "known_limit": "Our DFT code often warns that a k-mesh, which is shifted off Γ, lacks the crystal's symmetry. For 107 bulk crystals with that warning, the HSE06 gaps were within 0.1 eV of VASP's. Its effect on the slabs is untested.", "warnings": ["Nothing tests how far the two crystals would react in time, or whether this interface could be grown. Other faces, endings or oxygen contents can give very different values."], "caution": "Some of these results are doubtful; see the notes after them.", "substrate": {"formula": "Ca2ZnN2", "space_group": "I4/mmm", "lattice_lengths_A": [3.563, 3.563, 12.53], "face": "(001)", "cells_in_the_ending": 1, "outer_planes_before_relaxing": "CaN, Zn at 2.0 Å", "on_the_relaxed_bare_face": "each element's outermost atom lies at a depth of 0.0 Å for Ca, 0.2 Å for N and 2.0 Å for Zn", "hse06_gap_eV": 1.6, "r2scan_rvv10_gap_without_spin_orbit_coupling_eV": 0.94, "spin_orbit_coupling_included": true, "bare_ionisation_energy_eV": 2.53, "bare_electron_affinity_eV": 0.93}, "film": {"formula": "CaO2H2", "space_group": "P-3m1", "lattice_lengths_A": [3.573, 3.573, 4.729], "face": "(0001)", "cells_in_the_ending": 1, "outer_planes_before_relaxing": "H, O at 1.0 Å, Ca at 2.1 Å", "on_the_relaxed_bare_face": "each element's outermost atom lies at a depth of 0.0 Å for H, 1.0 Å for O and 2.1 Å for Ca", "note": "The lattice lengths are the unstrained crystal's, and the bare levels the strained film's.", "hse06_gap_eV": 6.14, "r2scan_rvv10_gap_without_spin_orbit_coupling_eV": 4.93, "spin_orbit_coupling_included": false, "bare_ionisation_energy_eV": 5.83, "bare_electron_affinity_eV": -0.31}, "fit": "6 cells of CaO₂H₂(0001) on 5 of Ca₂ZnN₂(001), with [11-20] along [010], in 63.5 Å² and 220 atoms; the film is strained by −0.3% and −4.0% in the plane and +1.4% along its normal", "values": {"valence_offset_eV": -3.51, "conduction_offset_eV": 1.03, "work_of_separation_J_per_m2": 1.33, "shortest_distance_across_A": 1.03, "interface_dipole_eV": -0.2, "alignment": "straddling (type I), with the lower conduction edge in Ca₂ZnN₂ and the higher valence edge in Ca₂ZnN₂"}, "standard_errors": {}, "definitions": {"valence_offset_eV": "The film's valence edge less the substrate's.", "conduction_offset_eV": "The film's conduction edge less the substrate's.", "work_of_separation_J_per_m2": "The energy to part the interface into two relaxed slabs, with the film still strained.", "shortest_distance_across_A": "The shortest distance between an atom of the substrate and one of the film.", "interface_dipole_eV": "How far joining raises the film's levels against the substrate's, from where a common vacuum level puts them."}, "search": ["the learned potential PET-MAD, with D3's dispersion, relaxed 32 placings, and has a work of separation of 1.35 J/m² for this one", "Ca₂ZnN₂ ends, before relaxing and in one cell of its face, in CaN, Zn at 2.0 Å", "CaO₂H₂ ends, before relaxing and in one cell of its face, in H, O at 1.0 Å, Ca at 2.1 Å"], "other_endings": [], "bonding": "shortest distance across 1.03 Å (H–N, the film's atom first); contacts within 1.17 times their covalent radii and 0.7 Å of both atoms' shortest: H–N 3.2 per nm² at 1.03 Å, H–Ca 6.3 per nm² at 2.23–2.32 Å, O–Ca 14.2 per nm² at 2.30–2.77 Å", "structure": {"cell_A": [[3.563, 0.0, 0.0], [0.0, 17.816, 0.0], [0.0, 0.0, 56.0]], "symbols": "Ca N Zn N Ca Ca N Zn N Ca Ca N Zn N Ca Ca N Zn N Ca Ca N Zn N Ca Ca N Zn N Ca Ca N Zn N Ca Ca N Zn N Ca Ca N Zn N Ca Ca N Zn N Ca Ca N Zn N Ca Ca N Zn N Ca Ca N Zn N Ca Ca N Zn N Ca Ca N Zn N Ca Ca N Zn N Ca Ca N Zn N Ca Ca N Zn N Ca Ca N Zn N Ca Ca N Zn N Ca H O Ca O H H O Ca O H H O Ca O H H O Ca O H H O Ca O H H O Ca O H H O Ca O H H O Ca O H H O Ca O H H O Ca O H H O Ca O H H O Ca O H H O Ca O H H O Ca O H H O Ca O H H O Ca O H H O Ca O H H O Ca O H H O Ca O H H O Ca O H H O Ca O H H O Ca O H H O Ca O H H O Ca O H", "substrate_atoms": 100, "positions_from_the_learned_potential_A": [[0.0, 0.0, 6.57], [1.78, 1.78, 6.81], [1.78, 1.78, 8.64], [1.78, 1.78, 10.46], [0.0, 17.82, 10.66], [1.78, 1.78, 12.83], [3.56, 3.56, 13.04], [0.0, 0.0, 14.87], [0.0, 0.0, 16.69], [1.78, 1.78, 16.91], [0.0, 0.0, 19.09], [1.78, 1.78, 19.31], [1.78, 1.78, 21.13], [1.78, 1.78, 22.96], [0.0, 0.0, 23.17], [1.77, 1.76, 25.33], [0.02, 3.58, 25.51], [3.51, 17.78, 27.45], [3.45, 17.74, 29.28], [1.57, 1.7, 29.59], [0.0, 3.56, 6.57], [1.78, 5.35, 6.81], [1.78, 5.35, 8.64], [1.78, 5.34, 10.46], [0.0, 3.56, 10.66], [1.78, 5.34, 12.83], [3.56, 7.13, 13.04], [0.0, 3.56, 14.87], [0.0, 3.56, 16.69], [1.78, 5.34, 16.91], [0.0, 3.56, 19.09], [1.78, 5.34, 19.31], [1.78, 5.34, 21.13], [1.78, 5.34, 22.96], [0.0, 3.56, 23.17], [1.79, 5.34, 25.32], [3.51, 7.13, 25.5], [3.51, 3.55, 27.3], [3.24, 3.34, 29.08], [2.54, 5.61, 30.0], [0.0, 7.13, 6.57], [1.78, 8.91, 6.81], [1.78, 8.91, 8.64], [1.78, 8.91, 10.46], [0.0, 7.13, 10.66], [1.78, 8.91, 12.83], [3.56, 10.69, 13.04], [0.0, 7.13, 14.87], [0.0, 7.13, 16.69], [1.78, 8.91, 16.91], [0.0, 7.13, 19.09], [1.78, 8.91, 19.31], [1.78, 8.91, 21.13], [1.78, 8.91, 22.96], [0.0, 7.13, 23.17], [1.79, 8.93, 25.34], [0.01, 10.69, 25.54], [0.21, 7.14, 27.28], [0.85, 7.0, 28.96], [1.83, 9.09, 29.74], [0.0, 10.69, 6.57], [1.78, 12.47, 6.81], [1.78, 12.47, 8.64], [1.78, 12.47, 10.46], [0.0, 10.69, 10.66], [1.78, 12.47, 12.83], [3.56, 14.25, 13.04], [0.0, 10.69, 14.87], [0.0, 10.69, 16.69], [1.78, 12.47, 16.91], [0.0, 10.69, 19.09], [1.78, 12.47, 19.31], [1.78, 12.47, 21.13], [1.78, 12.47, 22.96], [0.0, 10.69, 23.17], [1.78, 12.47, 25.33], [3.56, 14.25, 25.53], [3.56, 10.68, 27.36], [3.53, 10.68, 29.16], [1.83, 12.43, 29.57], [0.0, 14.25, 6.57], [1.78, 16.04, 6.81], [1.78, 16.04, 8.64], [1.78, 16.03, 10.46], [0.0, 14.25, 10.66], [1.78, 16.03, 12.83], [3.56, 17.82, 13.04], [0.0, 14.25, 14.87], [0.0, 14.25, 16.69], [1.78, 16.03, 16.91], [0.0, 14.25, 19.09], [1.78, 16.03, 19.31], [1.78, 16.03, 21.13], [1.78, 16.03, 22.96], [0.0, 14.25, 23.17], [1.78, 16.03, 25.35], [3.56, 0.01, 25.61], [0.02, 14.21, 27.35], [0.05, 14.19, 29.16], [1.78, 15.9, 29.52], [0.95, 14.68, 49.43], [0.94, 14.7, 48.47], [2.72, 15.66, 47.31], [2.72, 13.65, 46.13], [2.73, 13.67, 45.17], [0.94, 14.67, 44.59], [0.94, 14.67, 43.63], [2.72, 15.64, 42.45], [2.72, 13.64, 41.27], [2.73, 13.65, 40.3], [0.94, 14.66, 39.8], [0.94, 14.67, 38.83], [2.72, 15.64, 37.65], [2.72, 13.64, 36.47], [2.72, 13.54, 35.52], [0.92, 14.61, 34.98], [0.92, 14.66, 34.02], [2.7, 15.61, 32.9], [2.69, 13.64, 31.59], [3.15, 13.94, 30.73], [2.73, 11.71, 49.43], [2.72, 11.74, 48.47], [0.94, 12.69, 47.31], [0.94, 10.68, 46.13], [0.95, 10.7, 45.17], [2.73, 11.7, 44.59], [2.72, 11.7, 43.63], [0.94, 12.67, 42.45], [0.94, 10.67, 41.27], [0.94, 10.68, 40.3], [2.72, 11.69, 39.8], [2.72, 11.7, 38.83], [0.94, 12.67, 37.65], [0.94, 10.67, 36.47], [0.95, 10.54, 35.52], [2.73, 11.57, 34.94], [2.73, 11.7, 33.99], [0.94, 12.65, 32.88], [1.06, 10.74, 31.54], [0.5, 10.75, 30.67], [0.95, 8.74, 49.43], [0.94, 8.77, 48.47], [2.72, 9.72, 47.31], [2.72, 7.71, 46.13], [2.73, 7.73, 45.17], [0.94, 8.73, 44.59], [0.94, 8.73, 43.63], [2.72, 9.7, 42.45], [2.72, 7.7, 41.27], [2.73, 7.72, 40.3], [0.94, 8.72, 39.8], [0.94, 8.73, 38.83], [2.72, 9.7, 37.65], [2.72, 7.7, 36.47], [2.76, 7.64, 35.51], [1.01, 8.61, 34.93], [0.99, 8.78, 33.98], [2.79, 9.65, 32.81], [2.71, 7.79, 31.43], [0.26, 7.42, 29.69], [2.73, 5.77, 49.43], [2.72, 5.8, 48.47], [0.94, 6.75, 47.31], [0.94, 4.74, 46.13], [0.95, 4.76, 45.17], [2.73, 5.76, 44.59], [2.72, 5.76, 43.63], [0.94, 6.73, 42.45], [0.94, 4.73, 41.27], [0.94, 4.75, 40.3], [2.72, 5.75, 39.8], [2.72, 5.76, 38.83], [0.94, 6.73, 37.65], [0.94, 4.73, 36.47], [0.82, 4.91, 35.53], [2.6, 5.7, 34.84], [2.74, 5.79, 33.9], [0.94, 6.79, 32.66], [0.93, 4.83, 31.43], [0.39, 3.8, 29.67], [0.95, 2.8, 49.43], [0.94, 2.83, 48.47], [2.72, 3.78, 47.31], [2.72, 1.77, 46.13], [2.73, 1.79, 45.17], [0.94, 2.79, 44.59], [0.94, 2.79, 43.63], [2.72, 3.76, 42.45], [2.72, 1.76, 41.27], [2.73, 1.78, 40.3], [0.94, 2.78, 39.8], [0.94, 2.79, 38.83], [2.72, 3.76, 37.65], [2.72, 1.76, 36.47], [2.75, 1.89, 35.52], [1.0, 3.07, 34.86], [0.97, 2.86, 33.92], [2.75, 3.81, 32.63], [2.73, 1.5, 31.69], [3.04, 0.84, 31.03], [2.73, 17.65, 49.43], [2.72, 17.67, 48.47], [0.94, 0.81, 47.31], [0.94, 16.62, 46.13], [0.95, 16.64, 45.17], [2.73, 17.64, 44.59], [2.72, 17.64, 43.63], [0.94, 0.79, 42.45], [0.94, 16.61, 41.27], [0.94, 16.62, 40.3], [2.72, 17.63, 39.8], [2.72, 17.64, 38.83], [0.94, 0.79, 37.65], [0.94, 16.61, 36.47], [0.92, 16.56, 35.51], [2.72, 17.56, 35.12], [2.74, 17.55, 34.16], [0.97, 0.76, 33.13], [0.91, 16.63, 31.67], [0.47, 17.09, 30.89]], "relaxed_positions_A": [[0.0, 0.0, 6.57], [1.78, 1.78, 6.81], [1.78, 1.78, 8.64], [1.78, 1.78, 10.46], [0.0, 17.82, 10.66], [1.78, 1.78, 12.83], [3.56, 3.56, 13.04], [0.0, 0.0, 14.87], [0.0, 0.0, 16.69], [1.78, 1.78, 16.91], [0.0, 0.0, 19.09], [1.78, 1.78, 19.31], [1.78, 1.78, 21.13], [1.78, 1.78, 22.96], [0.0, 0.0, 23.17], [1.77, 1.76, 25.35], [0.01, 3.57, 25.53], [3.51, 17.78, 27.45], [3.45, 17.76, 29.28], [1.6, 1.71, 29.56], [0.0, 3.56, 6.57], [1.78, 5.35, 6.81], [1.78, 5.35, 8.64], [1.78, 5.34, 10.46], [0.0, 3.56, 10.66], [1.78, 5.34, 12.83], [3.56, 7.13, 13.04], [0.0, 3.56, 14.87], [0.0, 3.56, 16.69], [1.78, 5.34, 16.91], [0.0, 3.56, 19.09], [1.78, 5.34, 19.31], [1.78, 5.34, 21.13], [1.78, 5.34, 22.96], [0.0, 3.56, 23.17], [1.79, 5.35, 25.33], [3.53, 7.13, 25.52], [3.52, 3.59, 27.32], [3.27, 3.38, 29.11], [2.54, 5.63, 30.03], [0.0, 7.13, 6.57], [1.78, 8.91, 6.81], [1.78, 8.91, 8.64], [1.78, 8.91, 10.46], [0.0, 7.13, 10.66], [1.78, 8.91, 12.83], [3.56, 10.69, 13.04], [0.0, 7.13, 14.87], [0.0, 7.13, 16.69], [1.78, 8.91, 16.91], [0.0, 7.13, 19.09], [1.78, 8.91, 19.31], [1.78, 8.91, 21.13], [1.78, 8.91, 22.96], [0.0, 7.13, 23.17], [1.8, 8.93, 25.34], [0.01, 10.69, 25.55], [0.2, 7.14, 27.3], [0.84, 7.01, 28.99], [1.82, 9.1, 29.77], [0.0, 10.69, 6.57], [1.78, 12.47, 6.81], [1.78, 12.47, 8.64], [1.78, 12.47, 10.46], [0.0, 10.69, 10.66], [1.78, 12.47, 12.83], [3.56, 14.25, 13.04], [0.0, 10.69, 14.87], [0.0, 10.69, 16.69], [1.78, 12.47, 16.91], [0.0, 10.69, 19.09], [1.78, 12.47, 19.31], [1.78, 12.47, 21.13], [1.78, 12.47, 22.96], [0.0, 10.69, 23.17], [1.78, 12.47, 25.35], [3.56, 14.25, 25.54], [3.57, 10.67, 27.37], [3.54, 10.67, 29.18], [1.83, 12.44, 29.57], [0.0, 14.25, 6.57], [1.78, 16.04, 6.81], [1.78, 16.04, 8.64], [1.78, 16.03, 10.46], [0.0, 14.25, 10.66], [1.78, 16.03, 12.83], [3.56, 17.82, 13.04], [0.0, 14.25, 14.87], [0.0, 14.25, 16.69], [1.78, 16.03, 16.91], [0.0, 14.25, 19.09], [1.78, 16.03, 19.31], [1.78, 16.03, 21.13], [1.78, 16.03, 22.96], [0.0, 14.25, 23.17], [1.78, 16.02, 25.36], [3.56, 0.01, 25.61], [0.01, 14.21, 27.36], [0.04, 14.2, 29.17], [1.78, 15.91, 29.5], [0.94, 14.68, 49.45], [0.93, 14.71, 48.49], [2.72, 15.66, 47.33], [2.72, 13.66, 46.15], [2.72, 13.67, 45.19], [0.94, 14.67, 44.61], [0.93, 14.68, 43.65], [2.72, 15.64, 42.47], [2.71, 13.64, 41.29], [2.72, 13.66, 40.32], [0.94, 14.66, 39.82], [0.93, 14.68, 38.85], [2.72, 15.64, 37.67], [2.71, 13.64, 36.49], [2.72, 13.54, 35.53], [0.92, 14.62, 35.0], [0.92, 14.66, 34.04], [2.7, 15.61, 32.92], [2.68, 13.61, 31.64], [3.14, 13.92, 30.79], [2.72, 11.71, 49.45], [2.72, 11.74, 48.49], [0.94, 12.7, 47.33], [0.93, 10.69, 46.15], [0.94, 10.7, 45.19], [2.72, 11.7, 44.61], [2.71, 11.71, 43.65], [0.93, 12.68, 42.47], [0.93, 10.67, 41.29], [0.94, 10.69, 40.32], [2.72, 11.69, 39.82], [2.71, 11.71, 38.85], [0.93, 12.68, 37.67], [0.93, 10.67, 36.49], [0.94, 10.55, 35.54], [2.73, 11.57, 34.98], [2.73, 11.7, 34.03], [0.94, 12.64, 32.91], [1.07, 10.72, 31.59], [0.51, 10.75, 30.74], [0.94, 8.74, 49.45], [0.93, 8.77, 48.49], [2.72, 9.73, 47.33], [2.72, 7.72, 46.15], [2.72, 7.73, 45.19], [0.94, 8.73, 44.61], [0.93, 8.74, 43.65], [2.72, 9.71, 42.47], [2.71, 7.7, 41.29], [2.72, 7.72, 40.32], [0.94, 8.72, 39.82], [0.93, 8.74, 38.85], [2.72, 9.71, 37.67], [2.71, 7.7, 36.49], [2.77, 7.64, 35.53], [1.03, 8.61, 34.97], [0.99, 8.77, 34.03], [2.79, 9.64, 32.85], [2.72, 7.79, 31.47], [0.25, 7.44, 29.72], [2.72, 5.77, 49.45], [2.72, 5.8, 48.49], [0.94, 6.76, 47.33], [0.93, 4.75, 46.15], [0.94, 4.76, 45.19], [2.72, 5.76, 44.61], [2.71, 5.77, 43.65], [0.93, 6.74, 42.47], [0.93, 4.73, 41.29], [0.94, 4.75, 40.32], [2.72, 5.75, 39.82], [2.71, 5.77, 38.85], [0.93, 6.74, 37.67], [0.93, 4.73, 36.49], [0.79, 4.91, 35.55], [2.57, 5.69, 34.88], [2.75, 5.78, 33.93], [0.94, 6.79, 32.7], [0.93, 4.84, 31.47], [0.43, 3.83, 29.69], [0.94, 2.8, 49.45], [0.93, 2.83, 48.49], [2.72, 3.79, 47.33], [2.72, 1.78, 46.15], [2.72, 1.79, 45.19], [0.94, 2.79, 44.61], [0.93, 2.8, 43.65], [2.72, 3.77, 42.47], [2.71, 1.77, 41.29], [2.72, 1.78, 40.32], [0.94, 2.78, 39.82], [0.93, 2.8, 38.85], [2.72, 3.77, 37.67], [2.71, 1.77, 36.49], [2.74, 1.87, 35.54], [1.0, 3.07, 34.88], [0.97, 2.84, 33.94], [2.76, 3.81, 32.66], [2.72, 1.51, 31.7], [3.04, 0.86, 31.04], [2.72, 17.65, 49.45], [2.72, 17.68, 48.49], [0.94, 0.82, 47.33], [0.93, 16.62, 46.15], [0.94, 16.64, 45.19], [2.72, 17.64, 44.61], [2.71, 17.65, 43.65], [0.93, 0.8, 42.47], [0.93, 16.61, 41.29], [0.94, 16.63, 40.32], [2.72, 17.63, 39.82], [2.71, 17.65, 38.85], [0.93, 0.8, 37.67], [0.93, 16.61, 36.49], [0.92, 16.57, 35.53], [2.71, 17.56, 35.13], [2.74, 17.55, 34.16], [0.96, 0.76, 33.12], [0.92, 16.61, 31.69], [0.48, 17.08, 30.92]], "largest_force_eV_per_A": 0.046}, "notes_on_the_results": {"warnings": ["The joined cell has rearranged, moving an atom of H in CaO₂H₂ by 1.5 Å, and another search could end elsewhere.", "The crystals have begun to react or mix, and the values include that. These atoms have lost at least half of their shortest bonds to their own crystal, and are bonded to the other: 2 O of CaO₂H₂ (from H to Ca) and 2 H of CaO₂H₂ (from O to N)."]}, "run_times": ["structure search with the learned potential PET-MAD and D3 (220 atoms): 621 s on 16 vCPUs (AMD EPYC).", "r²SCAN+rVV10 potentials and edges of a bulk crystal in our DFT code, 2 runs (5 atoms): 5 to 7 s each on 16 vCPUs (AMD EPYC, Intel Xeon).", "HSE06 band edges of a bulk crystal in our DFT code, 2 runs (5 atoms): 4 to 6 s each on 16 vCPUs (AMD EPYC).", "r²SCAN+rVV10 relaxation of a slab in our DFT code, 3 runs (100 to 220 atoms): 96 to 1,012 s each on 16 vCPUs (AMD EPYC).", "r²SCAN+rVV10 single point of a slab in our DFT code, 3 runs (100 to 220 atoms): 44 to 255 s each on 16 vCPUs (AMD EPYC, Intel Xeon)."]}